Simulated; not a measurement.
{"formula": "Y3Ni2Ge2", "space_group": "Immm", "property": "orbital make-up of the electronic states", "method": {"name": "r²SCAN, with Löwdin's projections of the states", "program": "our DFT code", "known_error": "In our tests on 61 crystals, our DFT code and VASP agreed within 0.05 eV on a centre and 1 point on a share nine times in ten, but another choice of orbitals often changes a share by 10 to 60% of itself, and typically moves a centre by 0.1 eV, or by 0.3 for an early metal's d and 0.7 for a metal's p."}, "notes": ["Our DFT code projects the states on free atoms' orbitals, made orthogonal by Löwdin's method, and our own script averages over energy, so counts and shares are approximate.", "A shell's centre is the mean energy of the middle 80% of its filled states, over all its element's atoms, and its marks are the means around their 10% and 90% points. Its count includes its share of the bonds, so a formally empty shell has one too.", "Energies are from the Fermi level, and states are counted down to −12 eV, or −17 for Y 4d, Ge 4s and Ge 4p. A shell may have gaps between its marks, so its centre is a mean and needn't be a level. Weight in a distant band can pull a mark far out, and the centre too.", "Densities of states are of both spins, and are converged to about 5%, except beside narrow peaks and in dips. Those at the Fermi level are averaged over about 0.1 eV, so beside a steep edge they take in its tail.", "The rest of the states lies in shells that aren't named, such as most elements' outer s, or in no orbital, as between the atoms. Most metals' empty p shells aren't projected on, so their neighbours' counts and shares take in part of that weight.", "The d shell of Y is wide enough to take in part of the neighbours' states, so its weight in the filled states and at the Fermi level can be too high."], "values": {"filled_shells": {"Y 4d": {"electrons_per_atom": 2.0, "centre_eV": -2.1, "lower_mark_eV": -6.3, "upper_mark_eV": -0.3}, "Ni 3d": {"electrons_per_atom": 8.9, "centre_eV": -1.88, "lower_mark_eV": -2.9, "upper_mark_eV": -0.7}, "Ge 4s": {"electrons_per_atom": 1.4, "centre_eV": -8.73, "lower_mark_eV": -9.3, "upper_mark_eV": -6.2}, "Ge 4p": {"electrons_per_atom": 3.3, "centre_eV": -2.43, "lower_mark_eV": -4.2, "upper_mark_eV": -0.5}}, "states_at_the_fermi_level_per_eV_per_atom": 0.68, "mean_states_per_eV_per_atom_in_ranges_from_the_fermi_level": {"−1.5 to 0 eV": 1.05, "−0.3 to 0 eV": 0.85, "0 to 0.3 eV": 0.57, "0 to 1.5 eV": 0.63}, "shares_at_the_fermi_level_percent": {"Y 4d": 37, "Ni 3d": 28, "Ge 4p": 21, "Ge 4s": 1, "the rest": 14}, "states_at_the_fermi_level_per_eV_per_atom_of_its_element": {"Y 4d": 0.59, "Ni 3d": 0.66, "Ge 4s": 0.02, "Ge 4p": 0.49}}, "structure": {"cell": {"a": 4.128, "b": 4.101, "c": 17.007}, "sites": [["Y", "2a", 0, 0, 0], ["Y", "4j", 0.5, 0, 0.1783], ["Ni", "4i", 0, 0, 0.4329], ["Ge", "4j", 0.5, 0, 0.3598]], "relaxed_in": "r²SCAN", "starting_structure": "a guess, made by putting other elements into a known structure and scaling its cell"}, "ground_state": {"method": "r²SCAN", "program": "our DFT code", "energy_above_hull_meV_per_atom": 43, "magnetic_order": "none"}, "notes_on_the_results": {"notes": ["Within 1.5 eV of the Fermi level the density of states, per eV and atom and averaged over about 0.1 eV, is highest (1.77) at −1.45 eV. It stays above half of that from −2.93 to −0.93 eV, which reaches beyond those 1.5 eV. Within 1.5 eV of the Fermi level it is lowest (0.56) at +0.20 eV."]}, "run_times": {"this_property": ["Our DFT code, r²SCAN single point with density of states (7 atoms, 9×9×9 k-mesh, 17×17×17 k-mesh for the density of states): 51 s on 16 vCPUs (Intel Xeon)."]}}